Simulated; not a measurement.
{"formula": "HfNb6Sn6", "space_group": "P6/mmm", "property": "plasma frequency and Fermi velocity", "method": {"name": "r²SCAN", "program": "The DFT code and BoltzTraP2 26.3.1", "known_error": "In our tests on 28 metals, its plasma frequencies missed the measured ones by 13% in the median and were mostly too high, most of all in the magnets Fe and FeSn, at 1.7 and 2.6 times the measured."}, "notes": ["BoltzTraP2 interpolated the bands from 15050 irreducible k-points. The sums over the Fermi surface are at 300 K, without spin–orbit coupling. The plasma frequency is Drude's, unscreened. All electrons are taken to have one mean free path λ, which isn't calculated. Correlations that make electrons heavier are left out."], "structure": {"cell": {"a": 5.73, "c": 9.575}, "sites": [["Hf", "1a", 0, 0, 0], ["Nb", "6i", 0.5, 0, 0.2477], ["Sn", "2c", "1/3", "2/3", 0], ["Sn", "2d", "1/3", "2/3", 0.5], ["Sn", "2e", 0, 0, 0.319]], "relaxed_in": "r²SCAN", "starting_structure": "a guess, made by putting other elements into another crystal's structure, and relaxing or resizing it with learned potentials"}, "values": {"plasma_frequency_eV": 2.82, "rms_fermi_velocity_1e5_m_per_s": 3.91, "resistivity_times_mean_free_path_1e-16_ohm_m2": 26.3, "lowest_plasma_frequency_eV": 2.7, "highest_plasma_frequency_eV": 2.88, "resistivity_times_mean_free_path_along_best_axis_1e-16_ohm_m2": 25.6, "resistivity_times_mean_free_path_along_worst_axis_1e-16_ohm_m2": 28.0}, "ground_state": {"method": "r²SCAN", "program": "dft", "energy_above_hull_meV_per_atom": 0, "magnetic_order": "none"}, "notes_on_the_results": {"notes": ["The plasma frequency is 2.88 eV in the ab plane and 2.70 along c, with a root mean square of 2.82. On their own k-mesh, these sums have 0.42 states per eV and atom at the Fermi level.", "The resistivity times λ is 25.6 × 10⁻¹⁶ Ω m² in the ab plane and 28.0 along c, with a harmonic mean of 26.3."]}, "run_times": {"this_property": ["r²SCAN single point with band energies (13 atoms, 196 k-points, bands at 30 k-points): 22 s on 4 vCPUs (AMD EPYC).", "r²SCAN single point with band energies, 30 runs (13 atoms, 196 k-points): from 12 s (bands at 76 k-points) to 74 s (bands at 1,368 k-points) on 16 vCPUs (AMD EPYC), summing to 22 min.", "BoltzTraP2, band interpolation and Boltzmann transport, 6 runs (13 atoms, 6 bands): from 3 s (30 irreducible k-points) to 73 s (2,688 irreducible k-points) on 4 vCPUs (AMD EPYC), summing to 99 s.", "BoltzTraP2, band interpolation and Boltzmann transport, 2 runs (13 atoms, 6 bands): 9.2 min (7,480 irreducible k-points) and 25 min (15,050 irreducible k-points) on 32 vCPUs.", "Together these used 24 vCPU-hours."]}}